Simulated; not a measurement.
{"formula": "Ca4Ru2O9", "space_group": "P2_1/c", "property": "surface energy and band edges", "of": {"face": "(1 0 0)", "terminations": ["Ca, with O at 0.81 Å and CaO at 1.26 Å beneath it as cut", "O, with CaO at 0.45 Å, O at 0.98 Å and Ru at 1.49 Å beneath it as cut"]}, "method": {"name": "r²SCAN on a slab", "program": "dft"}, "notes": ["The cut breaks 25.8 Ca–O (2.24 to 2.91 Å) bonds per nm², for the two new faces together.", "The slab's two sides differ, so its energy and stress are their means, and any pair of numbers is in the order of the terminations.", "The slab is bare and stoichiometric. A learned potential (PET-OMat) chose its cut.", "The remaining notes are on the crystal's structure and ground state.", "r²SCAN can choose the wrong magnetic order, or give one to a crystal that really has none."], "caution": "Some of these results are doubtful; see the notes after them.", "structure": {"cell": {"a": 13.525, "b": 5.683, "c": 9.541, "beta": 90.92}, "sites": [["Ca", "2a", 0, 0, 0], ["Ca", "2b", 0.5, 0, 0], ["Ca", "4e", 0.0799, 0.0596, 0.332], ["Ca", "4e", 0.2553, 0.5631, 0.512], ["Ca", "4e", 0.4085, 0.059, 0.6641], ["Ru", "4e", 0.1689, 0.5033, 0.1734], ["Ru", "4e", 0.3299, 0.0064, 0.3395], ["O", "4e", 0.0588, 0.1767, 0.6091], ["O", "4e", 0.0938, 0.717, 0.6499], ["O", "4e", 0.1291, 0.0395, 0.8594], ["O", "4e", 0.2151, 0.535, 0.9709], ["O", "4e", 0.2503, 0.2043, 0.2009], ["O", "4e", 0.2847, 0.7062, 0.2363], ["O", "4e", 0.3679, 0.2175, 0.9349], ["O", "4e", 0.4049, 0.6815, 0.966], ["O", "4e", 0.4403, 0.0367, 0.2191]], "relaxed_in": "r²SCAN", "starting_structure": "a guess, made by putting other elements into another crystal's structure, and relaxing or resizing it with learned potentials", "slab": {"atoms": 120, "thickness_A": 27.0, "surface_cell": {"a": 5.68, "b": 9.54, "gamma": 90.0}}}, "values": {"mean_surface_energy_J_per_m2": null, "ionisation_energy_eV": null, "electron_affinity_eV": null}, "ground_state": {"method": "r²SCAN", "program": "dft", "energy_above_hull_meV_per_atom": 0, "magnetic_order": "antiferromagnetic"}, "notes_on_the_results": {"notes": ["As cut, the slab has an electric field inside, from a polar cut or from charge that passes between its sides, and it wasn't relaxed. Another termination of this face needn't have one. Such a field tilts a slab's levels, and makes its energy depend on its thickness. So its figures are unreliable, and none is given as a value.", "The remaining notes are on the crystal's structure and ground state.", "Without a U, the gap in r²SCAN of a compound with moments on an open d shell can be several times too narrow.", "The ground state leaves out spin–orbit coupling, which is strong on Ru, and can change or remove the moments, and with them the order and any gap."], "on_the_method": {"known_error": "None applies, since it gives no value."}}, "run_times": {"this_property": ["The learned potential PET-OMat, first guess at the structure, which DFT may not use (60 atoms): 15 s on 4 vCPUs (AMD EPYC).", "The learned potential PET-OMat, screening and relaxations of candidate slabs, 7 runs: from 10 s (at most 96 atoms) to 32 min (at most 200 atoms, 12 faces) on 16 vCPUs (AMD EPYC), summing to 47 min.", "r²SCAN single point, 25 runs (spin-polarised): from 36 s (60 atoms, 6 k-points, cell with vacuum) to 18 min (180 atoms, 15 k-points, cell with vacuum) on 16 vCPUs (AMD EPYC), summing to 2.0 h.", "r²SCAN single point, 2 runs (180 atoms, 40 k-points, spin-polarised, cell with vacuum): 12 to 30 min each on 32 vCPUs.", "r²SCAN relaxation in a fixed cell, 10 runs (spin-polarised, cell with vacuum): from 47 s (60 atoms, 6 k-points, 5 steps) to 14 min (180 atoms, 8 k-points, 6 steps) on 16 vCPUs, summing to 64 min.", "r²SCAN single point with band energies, 6 runs (spin-polarised): from 32 s (60 atoms, 12 k-points, bands at 1 k-point) to 31 min (180 atoms, 15 k-points, bands at 22 k-points, cell with vacuum) on 16 vCPUs (AMD EPYC), summing to 1.7 h.", "HSE06 single point with band energies (60 atoms, 8 k-points, bands at 2 k-points, spin-polarised): 1.8 min on 32 vCPUs (AMD EPYC).", "HSE06 single point, 5 runs (spin-polarised, cell with vacuum): from 3.9 min (60 atoms, 6 k-points) to 17 min (120 atoms, 6 k-points) on 16 vCPUs (AMD EPYC), summing to 42 min.", "Together these used 123 vCPU-hours.", "These runs were for 6 cuts of its faces together."]}}